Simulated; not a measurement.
{"property": "migration barrier, by several methods", "host": "SrTe", "host_structure": "rock-salt", "defect": "vacancy of Te", "charge": 2, "unpaired_electrons": 0, "definition": "One hop of an atom of Te into the fully charged vacancy, over the shortest distance between two sites of that element (in r²SCAN's perfect crystal, 4.74 Å), counted from the lower of its two ends. It had one elastic band, and no other path or form was sought, so it needn't be the barrier to long-range diffusion. That charge needn't be the stable one.", "in_every_method": "The structures are r²SCAN's, in fixed supercells on the host's r²SCAN lattice, and the other methods' values are at those. A method shares the doubts of those that it builds on. There is no zero-point, thermal or spin–orbit term, and the two functionals have no added dispersion term. The supercells have no spin polarisation. A charged cell has a uniform background, and no correction, which would nearly cancel in a barrier.", "check_against_measurements": "The measured barriers were in cubic halides, LiH, MgO and SrTiO₃, and all but one were under 1 eV, so they say little of other oxides, nitrides or higher charges, whose errors may be several times as large.", "methods": [{"method": "r²SCAN", "program": "dft", "how": "Plane-wave PAW DFT at 520 eV, in 216 sites. The structures were relaxed with Γ alone, and the value is from single points with one mean-value k-point.", "known_error": "It missed 18 measured barriers of vacancies in simple salts and oxides by 0.10 eV on average (at worst 0.34 too low).", "barrier_eV": 1.74, "energies_of_the_band's_images_as_relaxed_eV": [0.0, 0.3, 1.2, 1.73, 1.2, 0.3, 0.0]}, {"method": "HSE06", "program": "dft", "how": "r²SCAN's value, plus the change from r²SCAN to HSE06 in self-consistent single points, in 64 sites at 520 eV with one mean-value k-point.", "known_error": "It missed 18 measured barriers of vacancies in simple salts and oxides by 0.12 eV on average (at worst 0.38 too low).", "barrier_eV": 1.66}, {"method": "RPA+ on r²SCAN's orbitals", "program": "dft", "how": "r²SCAN's value, plus the change from r²SCAN to exact exchange with random-phase correlation and a local short-range correction, evaluated once on r²SCAN's orbitals. That is for the whole cell of 64 sites at 500 eV, without the cores' correlation, at the one k-point (½, ½, 0).", "known_error": "It missed 18 measured barriers of vacancies in simple salts and oxides by 0.09 eV on average (at worst 0.33 too low). Another k-point moved its change by up to 0.24 eV in a test with a small gap, and by 0.03 or less in four others.", "barrier_eV": 1.78, "each_run_with_its_scf": ["41.5 minutes on 32 vCPUs, with 30 GiB", "45.2 minutes on 32 vCPUs, with 30 GiB"]}, {"method": "RPA+ on HSE06's orbitals", "program": "dft", "how": "HSE06's value, plus the change from HSE06 to exact exchange with random-phase correlation and a local short-range correction, evaluated once on HSE06's orbitals. That is for the whole cell of 64 sites at 500 eV, without the cores' correlation, at the one k-point (½, ½, 0).", "known_error": "It missed 18 measured barriers of vacancies in simple salts and oxides by 0.09 eV on average (at worst 0.34 too low). Other k-points moved its change by up to 0.05 eV in five hops in Si and Ge.", "barrier_eV": 1.78, "each_run_with_its_scf": ["48.9 minutes on 32 vCPUs, with 37 GiB", "49.5 minutes on 32 vCPUs, with 37 GiB"]}, {"method": "CCSD(T) embedded in RPA+", "program": "dft", "how": "The value in RPA+ on HSE06's orbitals, plus the change when coupled cluster with singles, doubles and perturbative triples replaces it for 66 electrons on and around 1 Te and 6 Sr, in the same cell and at the same k-point. It keeps about 8 to 11 virtual natural orbitals for each occupied one, with an MP2 correction for more. The rest of the crystal stays in RPA+.", "known_error": "It missed 18 measured barriers of vacancies in simple salts and oxides by 0.09 eV on average (at worst 0.34 too low). A larger region or more virtual orbitals moved it by up to 0.03 eV in five simple closed-shell hops.", "barrier_eV": 1.76, "each_run_with_its_scf_and_rpa": ["172.0 minutes on 60 vCPUs, with 66 GiB", "63.6 minutes on 60 vCPUs, with 64 GiB"]}], "warnings_in_those_runs": {"correlation_precision": "With these settings, the correlated method runs partly below double precision."}, "structures": {"about": "r²SCAN's places in the smaller cell, in Å, of the atoms near the change, at the minimum and then at the saddle, where like atoms are paired by nearness. A star marks CCSD(T)'s region.", "unit_cell_ang": [[6.706, 0.0, 0.0], [0.0, 6.706, 0.0], [0.0, 0.0, 6.706]], "supercell_ang": [[13.412, 0.0, 0.0], [0.0, 13.412, 0.0], [0.0, 0.0, 13.412]], "atoms": ["Te* 0.00 0.00 0.00 → -1.62 0.10 1.62", "Sr* 0.27 0.00 3.30 → 0.50 0.00 3.74", "Sr* -3.30 0.00 -0.27 → -3.74 -0.01 -0.50", "Sr* 0.06 3.36 -0.06 → -0.11 3.37 0.11", "Sr* 0.06 -3.36 -0.06 → -0.09 -3.41 0.09", "Sr* 0.08 0.00 -3.41 → 0.02 0.00 -3.44", "Sr* 3.41 0.00 -0.08 → 3.44 0.00 -0.01"]}, "run_times": ["r²SCAN relaxation of the crystal, in the DFT code (8 atoms): 14 s on 16 vCPUs (AMD EPYC).", "r²SCAN relaxation, in the DFT code, 4 runs (63 to 215 atoms): 29 to 182 s each on 16 vCPUs (AMD EPYC).", "r²SCAN elastic band, in the DFT code, 2 runs (63 to 215 atoms): 85 to 483 s each on 32 vCPUs (AMD EPYC).", "r²SCAN single point, in the DFT code, 4 runs (63 to 215 atoms): 17 to 214 s each on 16 vCPUs (AMD EPYC).", "HSE06 single point, in the DFT code, 2 runs (63 atoms): 125 to 126 s each on 16 vCPUs (AMD EPYC).", "RPA+ single point on r²SCAN's orbitals, in the DFT code, 2 runs (63 atoms): 2,489 to 2,715 s each on 32 vCPUs (AMD EPYC).", "RPA+ single point on HSE06's orbitals, in the DFT code, 2 runs (63 atoms): 2,937 to 2,972 s each on 32 vCPUs (AMD EPYC).", "CCSD(T) within RPA+ single point on HSE06's orbitals, in the DFT code, 2 runs (63 atoms): 3,818 to 10,322 s each on 60 vCPUs (AMD EPYC, Intel Xeon)."]}